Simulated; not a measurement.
{"title": "Electromigration barriers: the Pd adatom on PdSi(100)", "crystal": {"formula": "PdSi", "structure": "MnP type", "space group": "Pnma (62)"}, "face": "A bare cut whose top atoms have shifted to the lowest form that was found within its own cell. The learned potentials PET-MAD and PET-OMat searched each of this plane's 3 cuts for such forms, and DFT relaxed their lowest few. Such a form can have a whole layer shifted, or atoms exchanged. Another cut was the lowest before that search, but in deeper slabs this form lies 0.12 J/m² (about 7% of the plane's surface energy) under it in r²SCAN. The lower one is richer in Si, so their order is that for a stoichiometric bulk's chemical potentials at 300 °C, and can reverse in a bulk that is short of Si. There was no search for a wider reconstruction. It has Si outermost. Those cuts are all between whole layers. A face with only part of its top layer wasn't among them, and can be lower.", "method": "Plane-wave PAW DFT, in a periodic supercell at 0 K, from structures that a learned potential proposed.", "no_result": "The clean face's cell of 84 atoms has an unstable vibration in r²SCAN, of 1.5i THz, so at 0 K it would distort, and its defects' energies aren't given. That is with 0.25 eV of smearing and k-points up to 0.26 Å⁻¹ apart. A slight instability can be an error of those or of the functional, and warmth can steady a real one.", "run_times": ["r²SCAN relaxation of the crystal, and its stresses in each functional, in the DFT code (8 atoms): 150 s on 16 vCPUs (AMD EPYC).", "r²SCAN relaxation of the clean face in the DFT code (14 atoms): 10 s on 16 vCPUs (Intel Xeon 6975P-C).", "r²SCAN relaxation (84 atoms): 10 s on one H100.", "r²SCAN single point, with a search for lower electronic states, in the DFT code (84 atoms): 28 s on one H100.", "PBEsol single point, with a search for lower electronic states, in the DFT code (84 atoms): 15 s on one H100.", "RPBE single point, with a search for lower electronic states, in the DFT code (84 atoms): 16 s on one H100.", "r²SCAN vibrations in the DFT code (84 atoms): 35 s on one H100."]}